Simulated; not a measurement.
{"series": "Wet etching of Si(SiH₃)F₂–SiH₃ by HF₂⁻", "what_changes": "the number of explicit waters", "about": "These values are gathered from the members' own records, and the series may have further members that aren't given here. A pair of members is compared in the methods that have both. The methods disagree on it if two put it in opposite orders, each by more than any stated margin, and it's otherwise too close to tell if one is within that margin. Signs are counted likewise. A percentage is null where the mean size is within the margin. Agreement between methods doesn't show that they're right.", "quantities": [{"quantity": "the free-energy barrier at 25 °C, in kJ/mol, as the largest rise from the separate reactants, their complex or an intermediate", "methods_and_checks": ["Each cluster is a free molecule, whose name gives the bond that breaks after a dash, or as atoms 1 and 2 of its SMILES, and one step's rate isn't a film's etch rate. The functionals' values are def2-TZVPD single points by PySCF 2.15.1, in SMD water unless another continuum is named, on B3LYP-D4's structures, which a learned potential proposed, and with B3LYP-D4's vibrations. Any CCSD(T) is Psi4 1.11's DLPNO, with MP2's correction to the basis limit and ωB97M-V's solvation. The separate reactants are the cluster alone, and the etchant with its waters, each at 1 mol/L but for water, which is pure. Every method's barrier is along the path whose top is the lowest found by ωB97M-V, though it may start from a minimum beside that path, and every method's highest free energy is on that same path, which needn't be the lowest by the other methods. These calculations missed their check against measurements. ωB97M-V's barriers are 13 kJ/mol (17%) off on average for molecules in water, and order 49 of 53 clearly different pairs rightly, but its differences are about as far off as the measured ones are large. Against films' etch rates it's 27 kJ/mol (30%) off for Si, Ge and their compounds, and 44 (54%) too low for metals' oxides. It orders only 24 of 35 clear pairs of films rightly, and wrongly makes nitride faster than silica in dilute HF, and Ge slower than Si in H₂O₂.", {"for": ["no further water molecules", "1 further water molecule"], "about": "The continuum alone hydrates a small ion too weakly, so with few waters the separate reactants lie too high, by tens of kJ/mol where there are none, and the levels above them are too low. The barrier can still be much higher, with so little water to carry a proton or hydrate the group that leaves."}], "members": [{"member": "no further water molecules", "note": "Associative.", "ωB97M-V": 61.0, "PBE0-D3(BJ)": 58.3, "r²SCAN-D4": 54.3, "LC-ωPBE-D3(BJ)": 73.7, "CCSD(T)": 62.5, "ωB97M-V in C-PCM": 61.3}, {"member": "1 further water molecule", "note": "Associative.", "ωB97M-V": 54.0, "PBE0-D3(BJ)": 64.2, "r²SCAN-D4": 54.1, "LC-ωPBE-D3(BJ)": 77.7, "CCSD(T)": 58.4, "ωB97M-V in C-PCM": 54.2}, {"member": "2 further water molecules", "note": "Associative. Its record lists a doubt.", "ωB97M-V": 63.7, "PBE0-D3(BJ)": 73.7, "r²SCAN-D4": 62.2, "LC-ωPBE-D3(BJ)": 88.4, "CCSD(T)": 75.5, "ωB97M-V in C-PCM": 63.4}, {"member": "3 further water molecules", "note": "Associative. Its record lists a doubt.", "ωB97M-V": 63.3, "PBE0-D3(BJ)": 74.6, "r²SCAN-D4": 61.3, "LC-ωPBE-D3(BJ)": 94.0, "CCSD(T)": 85.3, "ωB97M-V in C-PCM": 70.3}, {"member": "4 further water molecules", "note": "Associative. Its record lists a doubt.", "ωB97M-V": 56.7, "PBE0-D3(BJ)": 65.0, "r²SCAN-D4": 47.1, "LC-ωPBE-D3(BJ)": 81.2, "ωB97M-V in C-PCM": 62.0}, {"member": "6 further water molecules", "note": "Associative. Its record lists a doubt.", "ωB97M-V": 41.1, "PBE0-D3(BJ)": 55.1, "r²SCAN-D4": 47.2, "LC-ωPBE-D3(BJ)": 65.9, "ωB97M-V in C-PCM": 51.2}], "agreement": {"margin": 4.0, "all methods": {"on_each_member's_sign": {"agree": 6, "disagree": 0}, "on_each_pair's_order": {"agree": 5, "disagree": 3, "too_close_to_tell": 7}}, "PBE0-D3(BJ) against ωB97M-V": {"on_each_member's_sign": {"agree": 6, "disagree": 0}, "on_each_pair's_order": {"agree": 8, "disagree": 2, "too_close_to_tell": 5}, "mean_difference": 8.52, "mean_absolute_difference_as_percent_of_the_mean_size": 16.6, "mean_absolute_difference_in_changes_between_members_as_percent_of_their_mean_size": 63.8}, "r²SCAN-D4 against ωB97M-V": {"on_each_member's_sign": {"agree": 6, "disagree": 0}, "on_each_pair's_order": {"agree": 9, "disagree": 0, "too_close_to_tell": 6}, "mean_difference": -2.27, "mean_absolute_difference_as_percent_of_the_mean_size": 7.7, "mean_absolute_difference_in_changes_between_members_as_percent_of_their_mean_size": 68.5}, "LC-ωPBE-D3(BJ) against ωB97M-V": {"on_each_member's_sign": {"agree": 6, "disagree": 0}, "on_each_pair's_order": {"agree": 9, "disagree": 1, "too_close_to_tell": 5}, "mean_difference": 23.5, "mean_absolute_difference_as_percent_of_the_mean_size": 41.5, "mean_absolute_difference_in_changes_between_members_as_percent_of_their_mean_size": 64.4}, "ωB97M-V in C-PCM against ωB97M-V": {"on_each_member's_sign": {"agree": 6, "disagree": 0}, "on_each_pair's_order": {"agree": 8, "disagree": 0, "too_close_to_tell": 7}, "mean_difference": 3.77, "mean_absolute_difference_as_percent_of_the_mean_size": 6.8, "mean_absolute_difference_in_changes_between_members_as_percent_of_their_mean_size": 53.3}, "CCSD(T) against ωB97M-V": {"on_each_member's_sign": {"agree": 4, "disagree": 0}, "on_each_pair's_order": {"agree": 3, "disagree": 0, "too_close_to_tell": 3}, "mean_difference": 9.92, "mean_absolute_difference_as_percent_of_the_mean_size": 16.4, "mean_absolute_difference_in_changes_between_members_as_percent_of_their_mean_size": 219.4}}}, {"quantity": "the path's highest free energy above the separate reactants at 25 °C, in kJ/mol", "methods_and_checks": ["Each cluster is a free molecule, whose name gives the bond that breaks after a dash, or as atoms 1 and 2 of its SMILES, and one step's rate isn't a film's etch rate. The functionals' values are def2-TZVPD single points by PySCF 2.15.1, in SMD water unless another continuum is named, on B3LYP-D4's structures, which a learned potential proposed, and with B3LYP-D4's vibrations. Any CCSD(T) is Psi4 1.11's DLPNO, with MP2's correction to the basis limit and ωB97M-V's solvation. The separate reactants are the cluster alone, and the etchant with its waters, each at 1 mol/L but for water, which is pure. Every method's barrier is along the path whose top is the lowest found by ωB97M-V, though it may start from a minimum beside that path, and every method's highest free energy is on that same path, which needn't be the lowest by the other methods. These calculations missed their check against measurements. ωB97M-V's barriers are 13 kJ/mol (17%) off on average for molecules in water, and order 49 of 53 clearly different pairs rightly, but its differences are about as far off as the measured ones are large. Against films' etch rates it's 27 kJ/mol (30%) off for Si, Ge and their compounds, and 44 (54%) too low for metals' oxides. It orders only 24 of 35 clear pairs of films rightly, and wrongly makes nitride faster than silica in dilute HF, and Ge slower than Si in H₂O₂.", {"for": ["no further water molecules", "1 further water molecule"], "about": "The continuum alone hydrates a small ion too weakly, so with few waters the separate reactants lie too high, by tens of kJ/mol where there are none, and the levels above them are too low. The barrier can still be much higher, with so little water to carry a proton or hydrate the group that leaves."}], "members": [{"member": "no further water molecules", "ωB97M-V": 43.0, "PBE0-D3(BJ)": 50.6, "r²SCAN-D4": 39.2, "LC-ωPBE-D3(BJ)": 66.2, "CCSD(T)": 48.5, "ωB97M-V in C-PCM": 44.1}, {"member": "1 further water molecule", "ωB97M-V": 49.5, "PBE0-D3(BJ)": 64.2, "r²SCAN-D4": 50.9, "LC-ωPBE-D3(BJ)": 77.7, "CCSD(T)": 58.4, "ωB97M-V in C-PCM": 49.6}, {"member": "2 further water molecules", "ωB97M-V": 63.7, "PBE0-D3(BJ)": 73.7, "r²SCAN-D4": 62.2, "LC-ωPBE-D3(BJ)": 88.4, "CCSD(T)": 75.5, "ωB97M-V in C-PCM": 63.4}, {"member": "3 further water molecules", "ωB97M-V": 63.3, "PBE0-D3(BJ)": 74.6, "r²SCAN-D4": 61.3, "LC-ωPBE-D3(BJ)": 94.0, "CCSD(T)": 85.3, "ωB97M-V in C-PCM": 70.3}, {"member": "4 further water molecules", "ωB97M-V": 56.7, "PBE0-D3(BJ)": 65.0, "r²SCAN-D4": 47.1, "LC-ωPBE-D3(BJ)": 81.2, "ωB97M-V in C-PCM": 62.0}, {"member": "6 further water molecules", "ωB97M-V": 41.1, "PBE0-D3(BJ)": 55.1, "r²SCAN-D4": 47.2, "LC-ωPBE-D3(BJ)": 65.9, "ωB97M-V in C-PCM": 51.2}], "agreement": {"margin": 4.0, "all methods": {"on_each_member's_sign": {"agree": 6, "disagree": 0}, "on_each_pair's_order": {"agree": 9, "disagree": 0, "too_close_to_tell": 6}}, "PBE0-D3(BJ) against ωB97M-V": {"on_each_member's_sign": {"agree": 6, "disagree": 0}, "on_each_pair's_order": {"agree": 12, "disagree": 0, "too_close_to_tell": 3}, "mean_difference": 11.0, "mean_absolute_difference_as_percent_of_the_mean_size": 20.8, "mean_absolute_difference_in_changes_between_members_as_percent_of_their_mean_size": 29.8}, "r²SCAN-D4 against ωB97M-V": {"on_each_member's_sign": {"agree": 6, "disagree": 0}, "on_each_pair's_order": {"agree": 10, "disagree": 0, "too_close_to_tell": 5}, "mean_difference": -1.57, "mean_absolute_difference_as_percent_of_the_mean_size": 7.7, "mean_absolute_difference_in_changes_between_members_as_percent_of_their_mean_size": 52.2}, "LC-ωPBE-D3(BJ) against ωB97M-V": {"on_each_member's_sign": {"agree": 6, "disagree": 0}, "on_each_pair's_order": {"agree": 12, "disagree": 0, "too_close_to_tell": 3}, "mean_difference": 26.0, "mean_absolute_difference_as_percent_of_the_mean_size": 49.2, "mean_absolute_difference_in_changes_between_members_as_percent_of_their_mean_size": 26.9}, "ωB97M-V in C-PCM against ωB97M-V": {"on_each_member's_sign": {"agree": 6, "disagree": 0}, "on_each_pair's_order": {"agree": 11, "disagree": 0, "too_close_to_tell": 4}, "mean_difference": 3.88, "mean_absolute_difference_as_percent_of_the_mean_size": 7.5, "mean_absolute_difference_in_changes_between_members_as_percent_of_their_mean_size": 42.5}, "CCSD(T) against ωB97M-V": {"on_each_member's_sign": {"agree": 4, "disagree": 0}, "on_each_pair's_order": {"agree": 5, "disagree": 0, "too_close_to_tell": 1}, "mean_difference": 12.0, "mean_absolute_difference_as_percent_of_the_mean_size": 22.0, "mean_absolute_difference_in_changes_between_members_as_percent_of_their_mean_size": 69.0}}}]}